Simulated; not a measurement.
{"formula": "Y3Rh7P2", "space_group": "Cmmm", "property": "plasma frequency and Fermi velocity", "method": {"name": "r²SCAN", "program": "The DFT code and BoltzTraP2 26.3.1", "known_error": "In our tests on 28 metals, its plasma frequencies missed the measured ones by 13% in the median and were mostly too high, most of all in the magnets Fe and FeSn, at 1.7 and 2.6 times the measured."}, "notes": ["BoltzTraP2 interpolated the bands from 495 irreducible k-points. The sums over the Fermi surface are at 300 K, without spin–orbit coupling. The plasma frequency is Drude's, unscreened. All electrons are taken to have one mean free path λ, which isn't calculated. Correlations that make electrons heavier are left out."], "structure": {"cell": {"a": 4.036, "b": 24.931, "c": 4.009}, "sites": [["Y", "2a", 0, 0, 0], ["Y", "4i", 0, 0.1791, 0], ["Rh", "2c", 0.5, 0, 0.5], ["Rh", "4i", 0, 0.4149, 0], ["Rh", "4j", 0, 0.085, 0.5], ["Rh", "4j", 0, 0.2801, 0.5], ["P", "4j", 0, 0.3704, 0.5]], "relaxed_in": "r²SCAN", "starting_structure": "a guess, made by putting other elements into another crystal's structure, and relaxing or resizing it with learned potentials"}, "values": {"plasma_frequency_eV": 3.23, "rms_fermi_velocity_1e5_m_per_s": 3.66, "resistivity_times_mean_free_path_1e-16_ohm_m2": 18.6, "lowest_plasma_frequency_eV": 2.78, "highest_plasma_frequency_eV": 3.81, "resistivity_times_mean_free_path_along_best_axis_1e-16_ohm_m2": 13.4, "resistivity_times_mean_free_path_along_worst_axis_1e-16_ohm_m2": 26.5}, "ground_state": {"method": "r²SCAN", "program": "dft", "energy_above_hull_meV_per_atom": 0, "magnetic_order": "none"}, "notes_on_the_results": {"notes": ["The plasma frequency is 3.81 eV along a, 3.02 along c and 2.78 along b, with a root mean square of 3.23. On their own k-mesh, these sums have 0.50 states per eV and atom at the Fermi level.", "The resistivity times λ is 13.4 × 10⁻¹⁶ Ω m² along a, 20.4 along c and 26.5 along b, with a harmonic mean of 18.6."]}, "run_times": {"this_property": ["r²SCAN single point with band energies, 5 runs (12 atoms, 240 k-points): from 14 s (bands at 90 k-points) to 31 s (bands at 320 k-points) on 16 vCPUs, summing to 1.8 min.", "BoltzTraP2, band interpolation and Boltzmann transport, 3 runs (12 atoms, 7 bands): from 5 s (90 irreducible k-points) to 5 s (495 irreducible k-points) on 4 vCPUs (AMD EPYC), summing to 15 s.", "Together these used 30 vCPU-minutes."]}}